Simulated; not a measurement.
{"series": "Wet etching by H₃O⁺ (hydrolysis), with 1 further water molecule: Si–CH₃, with OH or F on the centre", "what_changes": "the number of F groups on the centre", "about": "These values are gathered from the members' own records, and the series may have further members that aren't given here. A pair of members is compared in the methods that have both. The methods disagree on it if two put it in opposite orders, each by more than any stated margin, and it's otherwise too close to tell if one is within that margin. Signs are counted likewise. A percentage is null where the mean size is within the margin. Agreement between methods doesn't show that they're right.", "quantities": [{"quantity": "the free-energy barrier at 25 °C, in kJ/mol, as the largest rise from the separate reactants, their complex or an intermediate", "methods_and_checks": ["Each cluster is a free molecule, whose name gives the bond that breaks after a dash, or as atoms 1 and 2 of its SMILES, and one step's rate isn't a film's etch rate. The functionals' values are def2-TZVPD single points by PySCF 2.15.1, in SMD water unless another continuum is named, on B3LYP-D4's structures, which a learned potential proposed, and with B3LYP-D4's vibrations. Any CCSD(T) is Psi4 1.11's DLPNO, with MP2's correction to the basis limit and ωB97M-V's solvation. The separate reactants are the cluster alone, and the etchant with its waters, each at 1 mol/L but for water, which is pure. Every method's barrier is along the path whose top is the lowest found by ωB97M-V, though it may start from a minimum beside that path, and every method's highest free energy is on that same path, which needn't be the lowest by the other methods. These calculations missed their check against measurements. ωB97M-V's barriers are 13 kJ/mol (17%) off on average for molecules in water, and order 49 of 53 clearly different pairs rightly, but its differences are about as far off as the measured ones are large. Against films' etch rates it's 27 kJ/mol (30%) off for Si, Ge and their compounds, and 44 (54%) too low for metals' oxides. It orders only 24 of 35 clear pairs of films rightly, and wrongly makes nitride faster than silica in dilute HF, and Ge slower than Si in H₂O₂.", "The continuum alone hydrates a small ion too weakly, so with few waters the separate reactants lie too high, by tens of kJ/mol where there are none, and the levels above them are too low. The barrier can still be much higher, with so little water to carry a proton or hydrate the group that leaves.", "Water's own path also runs in such a bath, so a barrier above water's doesn't mean that this etchant slows the step."], "members": [{"member": "Si(OH)₃–CH₃", "note": "Dissociative.", "ωB97M-V": 159.4, "PBE0-D3(BJ)": 154.0, "r²SCAN-D4": 147.0, "LC-ωPBE-D3(BJ)": 162.0, "CCSD(T)": 164.6, "ωB97M-V in C-PCM": 151.0}, {"member": "SiF₃–CH₃", "note": "Associative. Its record lists a doubt.", "ωB97M-V": 202.7, "PBE0-D3(BJ)": 201.3, "r²SCAN-D4": 190.5, "LC-ωPBE-D3(BJ)": 202.0, "CCSD(T)": 210.5, "ωB97M-V in C-PCM": 205.8}], "agreement": {"margin": 4.0, "all methods": {"on_each_member's_sign": {"agree": 2, "disagree": 0}, "on_each_pair's_order": {"agree": 1, "disagree": 0}}, "PBE0-D3(BJ) against ωB97M-V": {"on_each_member's_sign": {"agree": 2, "disagree": 0}, "on_each_pair's_order": {"agree": 1, "disagree": 0}, "mean_difference": -3.4, "mean_absolute_difference_as_percent_of_the_mean_size": 1.9, "mean_absolute_difference_in_changes_between_members_as_percent_of_their_mean_size": 9.2}, "r²SCAN-D4 against ωB97M-V": {"on_each_member's_sign": {"agree": 2, "disagree": 0}, "on_each_pair's_order": {"agree": 1, "disagree": 0}, "mean_difference": -12.3, "mean_absolute_difference_as_percent_of_the_mean_size": 6.8, "mean_absolute_difference_in_changes_between_members_as_percent_of_their_mean_size": 0.5}, "LC-ωPBE-D3(BJ) against ωB97M-V": {"on_each_member's_sign": {"agree": 2, "disagree": 0}, "on_each_pair's_order": {"agree": 1, "disagree": 0}, "mean_difference": 0.95, "mean_absolute_difference_as_percent_of_the_mean_size": 0.9, "mean_absolute_difference_in_changes_between_members_as_percent_of_their_mean_size": 7.6}, "CCSD(T) against ωB97M-V": {"on_each_member's_sign": {"agree": 2, "disagree": 0}, "on_each_pair's_order": {"agree": 1, "disagree": 0}, "mean_difference": 6.5, "mean_absolute_difference_as_percent_of_the_mean_size": 3.6, "mean_absolute_difference_in_changes_between_members_as_percent_of_their_mean_size": 6.0}, "ωB97M-V in C-PCM against ωB97M-V": {"on_each_member's_sign": {"agree": 2, "disagree": 0}, "on_each_pair's_order": {"agree": 1, "disagree": 0}, "mean_difference": -2.65, "mean_absolute_difference_as_percent_of_the_mean_size": 3.2, "mean_absolute_difference_in_changes_between_members_as_percent_of_their_mean_size": 26.6}}}, {"quantity": "the path's highest free energy above the separate reactants at 25 °C, in kJ/mol", "methods_and_checks": ["Each cluster is a free molecule, whose name gives the bond that breaks after a dash, or as atoms 1 and 2 of its SMILES, and one step's rate isn't a film's etch rate. The functionals' values are def2-TZVPD single points by PySCF 2.15.1, in SMD water unless another continuum is named, on B3LYP-D4's structures, which a learned potential proposed, and with B3LYP-D4's vibrations. Any CCSD(T) is Psi4 1.11's DLPNO, with MP2's correction to the basis limit and ωB97M-V's solvation. The separate reactants are the cluster alone, and the etchant with its waters, each at 1 mol/L but for water, which is pure. Every method's barrier is along the path whose top is the lowest found by ωB97M-V, though it may start from a minimum beside that path, and every method's highest free energy is on that same path, which needn't be the lowest by the other methods. These calculations missed their check against measurements. ωB97M-V's barriers are 13 kJ/mol (17%) off on average for molecules in water, and order 49 of 53 clearly different pairs rightly, but its differences are about as far off as the measured ones are large. Against films' etch rates it's 27 kJ/mol (30%) off for Si, Ge and their compounds, and 44 (54%) too low for metals' oxides. It orders only 24 of 35 clear pairs of films rightly, and wrongly makes nitride faster than silica in dilute HF, and Ge slower than Si in H₂O₂.", "The continuum alone hydrates a small ion too weakly, so with few waters the separate reactants lie too high, by tens of kJ/mol where there are none, and the levels above them are too low. The barrier can still be much higher, with so little water to carry a proton or hydrate the group that leaves.", "Water's own path also runs in such a bath, so a barrier above water's doesn't mean that this etchant slows the step."], "members": [{"member": "Si(OH)₃–CH₃", "ωB97M-V": 159.4, "PBE0-D3(BJ)": 154.0, "r²SCAN-D4": 147.0, "LC-ωPBE-D3(BJ)": 162.0, "CCSD(T)": 164.6, "ωB97M-V in C-PCM": 151.0}, {"member": "SiF₃–CH₃", "ωB97M-V": 202.7, "PBE0-D3(BJ)": 201.3, "r²SCAN-D4": 190.5, "LC-ωPBE-D3(BJ)": 202.0, "CCSD(T)": 210.5, "ωB97M-V in C-PCM": 205.8}], "agreement": {"margin": 4.0, "all methods": {"on_each_member's_sign": {"agree": 2, "disagree": 0}, "on_each_pair's_order": {"agree": 1, "disagree": 0}}, "PBE0-D3(BJ) against ωB97M-V": {"on_each_member's_sign": {"agree": 2, "disagree": 0}, "on_each_pair's_order": {"agree": 1, "disagree": 0}, "mean_difference": -3.4, "mean_absolute_difference_as_percent_of_the_mean_size": 1.9, "mean_absolute_difference_in_changes_between_members_as_percent_of_their_mean_size": 9.2}, "r²SCAN-D4 against ωB97M-V": {"on_each_member's_sign": {"agree": 2, "disagree": 0}, "on_each_pair's_order": {"agree": 1, "disagree": 0}, "mean_difference": -12.3, "mean_absolute_difference_as_percent_of_the_mean_size": 6.8, "mean_absolute_difference_in_changes_between_members_as_percent_of_their_mean_size": 0.5}, "LC-ωPBE-D3(BJ) against ωB97M-V": {"on_each_member's_sign": {"agree": 2, "disagree": 0}, "on_each_pair's_order": {"agree": 1, "disagree": 0}, "mean_difference": 0.95, "mean_absolute_difference_as_percent_of_the_mean_size": 0.9, "mean_absolute_difference_in_changes_between_members_as_percent_of_their_mean_size": 7.6}, "CCSD(T) against ωB97M-V": {"on_each_member's_sign": {"agree": 2, "disagree": 0}, "on_each_pair's_order": {"agree": 1, "disagree": 0}, "mean_difference": 6.5, "mean_absolute_difference_as_percent_of_the_mean_size": 3.6, "mean_absolute_difference_in_changes_between_members_as_percent_of_their_mean_size": 6.0}, "ωB97M-V in C-PCM against ωB97M-V": {"on_each_member's_sign": {"agree": 2, "disagree": 0}, "on_each_pair's_order": {"agree": 1, "disagree": 0}, "mean_difference": -2.65, "mean_absolute_difference_as_percent_of_the_mean_size": 3.2, "mean_absolute_difference_in_changes_between_members_as_percent_of_their_mean_size": 26.6}}}]}